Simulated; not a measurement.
{"material": "Fm-3m NdN(100) on P-3m1 SrMg₂As₂(0001)", "family": "junctions of semiconductors and insulators", "design": {"substrate": "SrMg2As2", "film": "NdN", "fit": 1}, "method": "One abrupt interface between two stoichiometric slabs in vacuum, at 0 K, with the film strained to the substrate. Indices are on the axes of each space group's standard setting. Each crystal was relaxed beforehand in r²SCAN+rVV10 in VASP. The learned potential PET-MAD ranked its faces and endings, and with D3 chose the arrangement, and but for magnetic metals and some other magnets set the film's thinning and inner displacements and each slab's far face, which DFT holds as they are. r²SCAN+rVV10 in our DFT code (PAW, 480 eV, dipole correction) relaxed up to 6 Å on each side of the interface, and the same atoms of each slab alone, for up to three pairs of endings. The values are those of the pair with the highest work of separation less the cost of its two cuts, which is the potential's less what the bare slabs gain in DFT. Band edges are those of the unstrained bulk crystals in HSE06, plus any spin–orbit shift from r²SCAN in VASP, lined up by the atoms' potentials in each slab's middle, and followed to the interface along any field there.", "check_against_measurements": {"summary": "The valence offsets were compared with published measurements on 103 pairs, whatever face was measured, and the conduction offsets on 40, many of them derived from measured gaps. They were 0.91 and 0.93 eV off (root mean square). Half of the valence offsets were within 0.38 eV, but 19 missed by over 1 eV, and the worst by 3.9 eV. Sorted afterwards, those with a face that is said to be made neutral by a partly filled plane, or with a warning of a field, did no better than predicting no change, and those with a gap of over 6 eV were about 1.2 eV off. The work and the dipole are unchecked. About a fifth of the library was added after this comparison: most of its magnets, ordered alloys and semimetals, every crystal of over 24 atoms, and those with Pr, Nd or a noble gas.", "properties": {"valence offset": {"bar": "missed, with a mean error in a change of 0.92 eV, against a bar of 0.35 and 1.76 for predicting no change", "least_change_taken_as_resolved": "0.95 eV"}, "conduction offset": {"bar": "missed, with a mean error in a change of 0.70 eV, against a bar of 0.35 and 1.42 for predicting no change", "least_change_taken_as_resolved": "0.95 eV"}}}, "warnings": ["The 4f electrons of Nd are held in the core, as for a trivalent atom, by pslibrary's PAW files with an added f projector that was set by agreement with VASP.", "In real NdN, 4f levels can lie inside this gap, which may then be narrower, and neither code has them.", "Nothing tests how far the two crystals would react in time, or whether this interface could be grown. Other faces, endings or oxygen contents can give very different values."], "caution": "Some of these results are doubtful; see the notes after them.", "substrate": {"formula": "SrMg2As2", "space_group": "P-3m1", "lattice_lengths_A": [4.402, 4.402, 7.389], "face": "(0001)", "cells_in_the_ending": 1, "outer_planes_before_relaxing": "Mg, As at 0.8 Å, Sr at 2.7 Å", "on_the_relaxed_bare_face": "each element's outermost atom lies at a depth of 0.0 Å for Mg, 0.6 Å for As and 2.6 Å for Sr", "hse06_gap_eV": 1.86, "r2scan_rvv10_gap_without_spin_orbit_coupling_eV": 1.7, "spin_orbit_coupling_included": true, "bare_ionisation_energy_eV": 4.18, "bare_electron_affinity_eV": 2.32}, "film": {"formula": "NdN", "space_group": "Fm-3m", "lattice_lengths_A": [5.144, 5.144, 5.144], "face": "(100)", "cells_in_the_ending": 1, "outer_planes_before_relaxing": "NdN, NdN at 2.6 Å", "on_the_relaxed_bare_face": "each element's outermost atom lies at a depth of 0.0 Å for Nd and 0.1 Å for N", "note": "The lattice lengths are the unstrained crystal's, and the bare levels the strained film's.", "hse06_gap_eV": 0.5, "r2scan_rvv10_gap_without_spin_orbit_coupling_eV": 0.09, "spin_orbit_coupling_included": true, "bare_ionisation_energy_eV": 3.9, "bare_electron_affinity_eV": 3.4}, "fit": "6 cells of NdN(100) on 5 of SrMg₂As₂(0001), with [01-1] along [1-100], in 83.9 Å² and 183 atoms; the film is strained by +4.8% and +0.8% in the plane and −1.4% along its normal", "values": {"valence_offset_eV": -0.74, "conduction_offset_eV": -2.11, "work_of_separation_J_per_m2": 1.38, "shortest_distance_across_A": 2.08, "interface_dipole_eV": -1.03, "alignment": "a broken gap (type III), with the lower conduction edge in NdN and the higher valence edge in SrMg₂As₂"}, "standard_errors": {"valence_offset_eV": 0.2, "conduction_offset_eV": 0.2, "interface_dipole_eV": 0.2}, "definitions": {"valence_offset_eV": "The film's valence edge less the substrate's.", "conduction_offset_eV": "The film's conduction edge less the substrate's.", "work_of_separation_J_per_m2": "The energy to part the interface into two relaxed slabs, with the film still strained.", "shortest_distance_across_A": "The shortest distance between an atom of the substrate and one of the film.", "interface_dipole_eV": "How far joining raises the film's levels against the substrate's, from where a common vacuum level puts them.", "standard_errors": "Rough allowances for tied endings, a field in a slab, charge in r²SCAN's bands or a semimetal's gap on the k-mesh. They aren't statistical, and leave out the method's own error."}, "search": ["the learned potential PET-MAD, with D3's dispersion, relaxed 32 placings, and has a work of separation of 1.42 J/m² for this one", "SrMg₂As₂ ends, before relaxing and in one cell of its face, in Mg, As at 0.8 Å, Sr at 2.7 Å", "NdN ends, before relaxing and in one cell of its face, in NdN, NdN at 2.6 Å", "the potential has no spin, and was given La in place of Nd"], "other_endings": [], "bonding": "shortest distance across 2.08 Å (N–Mg, the film's atom first); contacts within 1.17 times their covalent radii and 0.7 Å of both atoms' shortest: N–Mg 6.0 per nm² at 2.08–2.18 Å, Nd–As 7.2 per nm² at 3.14–3.44 Å", "structure": {"cell_A": [[0.0, 7.624, 0.0], [-11.005, -3.812, 0.0], [0.0, 0.0, 56.0]], "symbols": "Mg As Sr As Mg Mg As Sr As Mg Mg As Sr As Mg Mg As Sr As Mg Mg As Sr As Mg Mg As Sr As Mg Mg As Sr As Mg Mg As Sr As Mg Mg As Sr As Mg Mg As Sr As Mg Mg As Sr As Mg Mg As Sr As Mg Mg As Sr As Mg Mg As Sr As Mg Mg As Sr As Mg Nd N Nd N Nd N Nd N Nd N Nd N Nd N Nd N Nd N Nd N Nd N Nd N Nd N Nd N Nd N Nd N Nd N Nd N Nd N Nd N Nd N Nd N Nd N Nd N Nd N Nd N Nd N Nd N Nd N Nd N Nd N Nd N Nd N Nd N Nd N Nd N Nd N Nd N Nd N Nd N Nd N Nd N Nd N Nd N Nd N Nd N Nd N Nd N Nd N Nd N Nd N Nd N Nd N Nd N", "substrate_atoms": 75, "positions_from_the_learned_potential_A": [[-6.61, 1.27, 6.58], [-8.81, 2.54, 7.17], [-8.8, 0.0, 9.18], [-6.6, 1.27, 11.1], [-8.8, 2.54, 11.91], [-6.6, 1.27, 13.81], [-8.8, 2.54, 14.61], [-8.8, -0.0, 16.55], [-6.6, 1.27, 18.49], [-8.8, 2.54, 19.3], [-6.6, 1.27, 21.19], [-8.8, 2.56, 21.98], [-8.79, -0.0, 23.77], [-6.63, 1.3, 25.86], [-8.57, 2.72, 26.8], [-2.21, 1.27, 6.58], [-4.4, 2.54, 7.17], [-4.4, 0.0, 9.18], [-2.2, 1.27, 11.1], [-4.4, 2.54, 11.91], [-2.2, 1.27, 13.81], [-4.4, 2.54, 14.61], [-4.4, -0.0, 16.55], [-2.2, 1.27, 18.49], [-4.4, 2.54, 19.3], [-2.2, 1.27, 21.19], [-4.41, 2.54, 22.02], [-4.44, -0.09, 24.08], [-2.31, 1.21, 25.83], [-4.47, 2.63, 26.75], [-4.41, 5.09, 6.58], [-6.61, -1.27, 7.17], [-6.6, 3.82, 9.18], [-4.4, 5.08, 11.1], [-6.6, -1.27, 11.91], [-4.4, 5.08, 13.81], [-6.6, -1.27, 14.61], [-6.6, 3.81, 16.55], [-4.4, 5.08, 18.49], [-6.6, -1.27, 19.3], [-4.4, 5.08, 21.19], [-6.59, -1.28, 21.99], [-6.57, 3.91, 24.05], [-4.13, 5.09, 26.06], [-8.24, -0.53, 26.93], [-8.81, -2.54, 6.58], [-0.0, 2.54, 7.17], [-11.0, -3.81, 9.18], [-8.8, -2.54, 11.1], [-0.0, 2.54, 11.91], [-8.8, -2.54, 13.81], [-0.0, 2.54, 14.61], [0.0, 0.0, 16.55], [-8.8, -2.54, 18.49], [-0.0, 2.54, 19.3], [-8.8, -2.54, 21.19], [-0.0, 2.54, 21.97], [-0.02, -0.0, 23.87], [-9.07, -2.57, 25.81], [-0.59, 2.76, 26.83], [-0.0, 5.09, 6.58], [-2.2, 6.36, 7.17], [-2.2, 3.82, 9.18], [-0.0, 5.08, 11.1], [-2.2, 6.35, 11.91], [-0.0, 5.08, 13.81], [-2.2, 6.35, 14.61], [-2.2, 3.81, 16.55], [-0.0, 5.08, 18.49], [-2.2, 6.35, 19.3], [-0.0, 5.08, 21.19], [-2.21, 6.35, 22.0], [-2.21, 3.82, 23.94], [-10.67, 1.19, 25.88], [-1.54, 6.51, 26.78], [-10.14, 0.96, 49.42], [-0.98, 6.66, 49.32], [-0.97, 6.68, 46.89], [-10.15, 0.96, 46.98], [-10.14, 0.96, 44.27], [-0.97, 6.67, 44.27], [-0.97, 6.67, 41.74], [-10.14, 0.96, 41.74], [-10.14, 0.96, 39.2], [-0.97, 6.67, 39.2], [-0.97, 6.67, 36.66], [-10.14, 0.96, 36.66], [-10.14, 0.96, 34.13], [-0.97, 6.67, 34.13], [-0.99, 6.66, 31.54], [-10.17, 0.97, 31.52], [-10.22, 1.0, 29.06], [-1.2, 6.59, 28.93], [-10.14, -2.85, 49.42], [-0.98, 2.85, 49.32], [-0.97, 2.86, 46.89], [-10.15, -2.86, 46.98], [-10.14, -2.86, 44.27], [-0.97, 2.86, 44.27], [-0.97, 2.86, 41.74], [-10.14, -2.86, 41.74], [-10.14, -2.86, 39.2], [-0.97, 2.86, 39.2], [-0.97, 2.86, 36.66], [-10.14, -2.86, 36.66], [-10.14, -2.86, 34.13], [-0.97, 2.86, 34.13], [-0.97, 2.82, 31.52], [-10.13, -2.84, 31.44], [-10.06, -2.84, 28.96], [-0.88, 2.83, 28.95], [-2.8, 4.77, 49.42], [-4.64, -0.96, 49.32], [-4.64, -0.95, 46.89], [-2.81, 4.77, 46.98], [-2.81, 4.77, 44.27], [-4.64, -0.95, 44.27], [-4.64, -0.95, 41.74], [-2.81, 4.77, 41.74], [-2.81, 4.77, 39.2], [-4.64, -0.95, 39.2], [-4.64, -0.95, 36.66], [-2.81, 4.77, 36.66], [-2.81, 4.77, 34.13], [-4.64, -0.95, 34.13], [-4.64, -0.99, 31.57], [-2.81, 4.73, 31.48], [-2.84, 4.66, 28.97], [-4.8, -0.89, 29.22], [-2.8, 0.96, 49.42], [-4.64, 2.85, 49.32], [-4.64, 2.86, 46.89], [-2.81, 0.96, 46.98], [-2.81, 0.96, 44.27], [-4.64, 2.86, 44.27], [-4.64, 2.86, 41.74], [-2.81, 0.96, 41.74], [-2.81, 0.96, 39.2], [-4.64, 2.86, 39.2], [-4.64, 2.86, 36.66], [-2.81, 0.96, 36.66], [-2.81, 0.96, 34.13], [-4.64, 2.86, 34.13], [-4.65, 2.87, 31.53], [-2.76, 0.96, 31.51], [-2.84, 0.85, 28.99], [-4.59, 2.78, 28.93], [-6.47, 4.77, 49.42], [-8.31, -0.96, 49.32], [-8.3, -0.95, 46.89], [-6.48, 4.77, 46.98], [-6.47, 4.77, 44.27], [-8.31, -0.95, 44.27], [-8.31, -0.95, 41.74], [-6.47, 4.77, 41.74], [-6.47, 4.77, 39.2], [-8.31, -0.95, 39.2], [-8.31, -0.95, 36.66], [-6.47, 4.77, 36.66], [-6.47, 4.77, 34.13], [-8.31, -0.95, 34.13], [-8.27, -0.94, 31.51], [-6.47, 4.76, 31.4], [-6.32, 4.95, 28.78], [-8.27, -0.85, 28.97], [-6.47, 0.96, 49.42], [-8.31, 2.85, 49.32], [-8.3, 2.86, 46.89], [-6.48, 0.96, 46.98], [-6.47, 0.96, 44.27], [-8.31, 2.86, 44.27], [-8.31, 2.86, 41.74], [-6.47, 0.96, 41.74], [-6.47, 0.96, 39.2], [-8.31, 2.86, 39.2], [-8.31, 2.86, 36.66], [-6.47, 0.96, 36.66], [-6.47, 0.96, 34.13], [-8.31, 2.86, 34.13], [-8.28, 2.9, 31.5], [-6.51, 1.02, 31.54], [-6.41, 1.01, 29.02], [-8.49, 2.81, 28.94]], "relaxed_positions_A": [[-6.61, 1.27, 6.58], [-8.81, 2.54, 7.17], [-8.8, 0.0, 9.18], [-6.6, 1.27, 11.1], [-8.8, 2.54, 11.91], [-6.6, 1.27, 13.81], [-8.8, 2.54, 14.61], [-8.8, 0.0, 16.55], [-6.6, 1.27, 18.49], [-8.8, 2.54, 19.3], [-6.6, 1.27, 21.19], [-8.79, 2.56, 21.99], [-8.78, 0.0, 23.77], [-6.62, 1.3, 25.9], [-8.56, 2.73, 26.84], [-2.21, 1.27, 6.58], [-4.4, 2.54, 7.17], [-4.4, 0.0, 9.18], [-2.2, 1.27, 11.1], [-4.4, 2.54, 11.91], [-2.2, 1.27, 13.81], [-4.4, 2.54, 14.61], [-4.4, 0.0, 16.55], [-2.2, 1.27, 18.49], [-4.4, 2.54, 19.3], [-2.2, 1.27, 21.19], [-4.41, 2.54, 22.03], [-4.44, -0.09, 24.09], [-2.31, 1.2, 25.86], [-4.47, 2.62, 26.8], [-4.41, 5.09, 6.58], [-6.61, -1.27, 7.17], [-6.6, 3.82, 9.18], [-4.4, 5.08, 11.1], [-6.6, -1.27, 11.91], [-4.4, 5.08, 13.81], [-6.6, -1.27, 14.61], [-6.6, 3.81, 16.55], [-4.4, 5.08, 18.49], [-6.6, -1.27, 19.3], [-4.4, 5.08, 21.19], [-6.59, -1.28, 22.0], [-6.57, 3.9, 24.06], [-4.12, 5.1, 26.14], [-8.26, -0.5, 26.94], [-8.81, -2.54, 6.58], [-0.0, 2.54, 7.17], [-11.0, -3.81, 9.18], [-8.8, -2.54, 11.1], [0.0, 2.54, 11.91], [-8.8, -2.54, 13.81], [0.0, 2.54, 14.61], [0.0, 0.0, 16.55], [-8.8, -2.54, 18.49], [0.0, 2.54, 19.3], [-8.8, -2.54, 21.19], [-0.01, 2.54, 21.98], [-0.02, 0.0, 23.89], [-9.06, -2.57, 25.86], [-0.6, 2.76, 26.85], [-0.0, 5.09, 6.58], [-2.2, 6.36, 7.17], [-2.2, 3.82, 9.18], [0.0, 5.08, 11.1], [-2.2, 6.35, 11.91], [0.0, 5.08, 13.81], [-2.2, 6.35, 14.61], [-2.2, 3.81, 16.55], [0.0, 5.08, 18.49], [-2.2, 6.35, 19.3], [0.0, 5.08, 21.19], [-2.21, 6.35, 22.01], [-2.22, 3.81, 23.96], [-10.66, 1.19, 25.9], [-1.55, 6.49, 26.81], [-10.14, 0.96, 49.29], [-0.98, 6.67, 49.2], [-0.97, 6.68, 46.77], [-10.15, 0.96, 46.86], [-10.15, 0.96, 44.15], [-0.98, 6.68, 44.15], [-0.98, 6.68, 41.61], [-10.15, 0.96, 41.61], [-10.15, 0.96, 39.08], [-0.98, 6.68, 39.08], [-0.98, 6.68, 36.54], [-10.15, 0.96, 36.54], [-10.15, 0.96, 34.0], [-0.98, 6.68, 34.0], [-0.99, 6.66, 31.47], [-10.19, 0.99, 31.47], [-10.21, 1.01, 29.05], [-1.19, 6.56, 28.96], [-10.14, -2.85, 49.29], [-0.98, 2.86, 49.2], [-0.97, 2.87, 46.77], [-10.15, -2.85, 46.86], [-10.15, -2.85, 44.15], [-0.98, 2.87, 44.15], [-0.98, 2.87, 41.61], [-10.15, -2.85, 41.61], [-10.15, -2.85, 39.08], [-0.98, 2.87, 39.08], [-0.98, 2.87, 36.54], [-10.15, -2.85, 36.54], [-10.15, -2.85, 34.0], [-0.98, 2.87, 34.0], [-0.97, 2.81, 31.46], [-10.12, -2.81, 31.4], [-10.05, -2.84, 28.96], [-0.89, 2.85, 28.97], [-2.81, 4.78, 49.29], [-4.65, -0.96, 49.2], [-4.64, -0.94, 46.77], [-2.82, 4.77, 46.86], [-2.81, 4.77, 44.15], [-4.64, -0.94, 44.15], [-4.64, -0.94, 41.61], [-2.81, 4.77, 41.61], [-2.81, 4.77, 39.08], [-4.64, -0.94, 39.08], [-4.64, -0.94, 36.54], [-2.81, 4.77, 36.54], [-2.81, 4.77, 34.0], [-4.64, -0.94, 34.0], [-4.63, -1.01, 31.51], [-2.84, 4.75, 31.43], [-2.81, 4.62, 28.97], [-4.82, -0.81, 29.19], [-2.81, 0.96, 49.29], [-4.65, 2.86, 49.2], [-4.64, 2.87, 46.77], [-2.82, 0.96, 46.86], [-2.81, 0.96, 44.15], [-4.64, 2.87, 44.15], [-4.64, 2.87, 41.61], [-2.81, 0.96, 41.61], [-2.81, 0.96, 39.08], [-4.64, 2.87, 39.08], [-4.64, 2.87, 36.54], [-2.81, 0.96, 36.54], [-2.81, 0.96, 34.0], [-4.64, 2.87, 34.0], [-4.66, 2.88, 31.46], [-2.75, 0.96, 31.46], [-2.86, 0.83, 28.99], [-4.57, 2.73, 28.98], [-6.48, 4.78, 49.29], [-8.32, -0.96, 49.2], [-8.31, -0.94, 46.77], [-6.48, 4.77, 46.86], [-6.48, 4.77, 44.15], [-8.31, -0.94, 44.15], [-8.31, -0.94, 41.61], [-6.48, 4.77, 41.61], [-6.48, 4.77, 39.08], [-8.31, -0.94, 39.08], [-8.31, -0.94, 36.54], [-6.48, 4.77, 36.54], [-6.48, 4.77, 34.0], [-8.31, -0.94, 34.0], [-8.28, -0.93, 31.46], [-6.46, 4.79, 31.38], [-6.33, 5.03, 28.78], [-8.27, -0.85, 28.99], [-6.48, 0.96, 49.29], [-8.32, 2.86, 49.2], [-8.31, 2.87, 46.77], [-6.48, 0.96, 46.86], [-6.48, 0.96, 44.15], [-8.31, 2.87, 44.15], [-8.31, 2.87, 41.61], [-6.48, 0.96, 41.61], [-6.48, 0.96, 39.08], [-8.31, 2.87, 39.08], [-8.31, 2.87, 36.54], [-6.48, 0.96, 36.54], [-6.48, 0.96, 34.0], [-8.31, 2.87, 34.0], [-8.27, 2.9, 31.43], [-6.53, 1.07, 31.49], [-6.41, 1.02, 29.02], [-8.52, 2.82, 28.97]], "largest_force_eV_per_A": 0.072}, "notes_on_the_results": {"warnings": ["In r²SCAN's narrower gaps the two crystals' bands overlap, so charge that passes between them may make the offsets too small.", "The joined cell has rearranged, moving an atom of Mg in SrMg₂As₂ by 1.8 Å, and another search could end elsewhere."]}, "run_times": ["structure search with the learned potential PET-MAD and D3 (183 atoms): 330 s on 16 vCPUs (AMD EPYC).", "r²SCAN+rVV10 potentials and edges of a bulk crystal in our DFT code, 2 runs (2 to 5 atoms): 5 to 6 s each on 16 vCPUs (AMD EPYC, Intel Xeon).", "HSE06 band edges of a bulk crystal in our DFT code (5 atoms): 12 s on 16 vCPUs (AMD EPYC).", "HSE06 band edges of a bulk crystal in our DFT code (2 atoms): 11 s on 16 vCPUs (Intel Xeon).", "r²SCAN+rVV10 relaxation of a slab in our DFT code, 3 runs (75 to 183 atoms): 41 to 1,204 s each on 16 vCPUs (AMD EPYC, Intel Xeon).", "r²SCAN+rVV10 single point of a slab in our DFT code, 3 runs (75 to 183 atoms): 104 to 369 s each on 16 vCPUs (AMD EPYC, Intel Xeon)."]}